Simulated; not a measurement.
{"formula": "Ca6RhAg2", "space_group": "P-62m", "property": "Bader charges", "method": {"name": "r²SCAN, with Bader's analysis of the density", "program": "our DFT code", "known_error": "In our tests on over 100 crystals, our DFT code's and VASP's mean charges of an element differed by 0.01 e in the median, and by about 0.3 e at most, in perchlorates, where our DFT code's match a calculation with all the electrons."}, "notes": ["Sites are numbered by element in the order of the structure's list, and are given only where an element's atoms differ by 0.05 e or more.", "A Bader charge is not an oxidation state: in a salt it's usually smaller, and in an alloy it also counts how the atoms share the space.", "Our own script averages the atoms' charges, and gives any maximum of the density on a bond between two like atoms of a non-metal or metalloid to those atoms.", "Electrons between the atoms, as in an electride, count as an atom's unless the density has a maximum there."], "structure": {"cell": {"a": 8.253, "c": 4.335}, "sites": [["Ca", "3f", 0.4025, 0, 0], ["Ca", "3g", 0.7576, 0, 0.5], ["Rh", "1a", 0, 0, 0], ["Ag", "2d", "1/3", "2/3", 0.5]], "relaxed_in": "r²SCAN", "starting_structure": "a guess, made by putting other elements into another crystal's structure, and relaxing or resizing it with learned potentials"}, "values": {"mean_charges_e": {"Ca": 1.22, "Rh": -3.07, "Ag": -2.12}, "charges_of_unlike_sites_e": {"Ca1": 1.27, "Ca2": 1.17}, "mean_basin_volumes_Å3": {"Ca": 17.4, "Rh": 52.2, "Ag": 49.5}}, "ground_state": {"method": "r²SCAN", "program": "our DFT code", "energy_above_hull_meV_per_atom": 0, "magnetic_order": "none"}, "run_times": {"this_property": ["Our DFT code, r²SCAN single point with Bader charges (9 atoms, 432 k-points): 35 s on 4 vCPUs (AMD EPYC)."]}}